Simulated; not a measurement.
{"series": "Local modes of Si_Al–Si_Al(0) across hosts", "what_changes": "the host", "about": "These values are gathered from the members' own records, and the series may have further members that aren't given here. A pair of members is compared in the methods that have both. The methods disagree on it if two put it in opposite orders, each by more than any stated margin, and it's otherwise too close to tell if one is within that margin. Signs are counted likewise. A percentage is null where the mean size is within the margin. Agreement between methods doesn't show that they're right.", "quantities": [{"quantity": "the harmonic wavenumber of the highest local vibrational mode of the defect's light atoms and their neighbours, in cm⁻¹", "methods_and_checks": ["Plane-wave PAW DFT in VASP, by finite displacements, in cells of 64 to 224 sites. Each method relaxes the defect itself, on one fixed lattice. A mode counts as local only outside the host's phonon bands, so a defect with none may still vibrate faster than one whose mode lies in a gap between them. Another method's value is for the mode that is highest in r²SCAN, though it may not be that method's own highest. It's r²SCAN's value times their ratio, which may be from a smaller cell or fewer k-points. A small v is a vacancy. For modes of heavier atoms, r²SCAN passed a check against 45 measured lines in semiconductors, with none in an oxide. It found no mode for one. Its harmonic values of the rest were 2.0% off on average and 9% at worst, and its changes between defects in one host were 8% off, with the right sign in 269 of the 270 that were over 3%. HSE06 was about 2% off, and PBEsol and RPBE 3 to 4% too low."], "members": [{"member": "wurtzite AlN", "note": "In r²SCAN it lies 2% above the host's phonon bands, but so near them that the longest longitudinal optical waves, which the cell lacks, may reach it. The light atom with the largest share is Si (19%), which is nearest to N at 1.71 Å and N at 1.80 Å.", "r²SCAN": 919.0, "HSE06": 924.0, "PBEsol": 893.0, "RPBE": 894.0}, {"member": "zinc-blende AlAs", "note": "In r²SCAN it lies 1% above the host's phonon bands, but so near them that the longest longitudinal optical waves, which the cell lacks, may reach it. The light atom with the largest share is Si (54%), which is nearest to As at 2.34 Å and As at 2.40 Å.", "r²SCAN": 408.0, "HSE06": 413.0, "PBEsol": 398.0, "RPBE": 401.0}, {"member": "θ-Al₂O₃", "note": "In r²SCAN no such mode was found."}], "agreement": {"margin": 10.0, "all methods": {"on_each_member's_sign": {"agree": 2, "disagree": 0}, "on_each_pair's_order": {"agree": 1, "disagree": 0}}, "HSE06 against r²SCAN": {"on_each_member's_sign": {"agree": 2, "disagree": 0}, "on_each_pair's_order": {"agree": 1, "disagree": 0}, "mean_difference": 5.0, "mean_absolute_difference_as_percent_of_the_mean_size": 0.8, "mean_absolute_difference_in_changes_between_members_as_percent_of_their_mean_size": 0.0}, "PBEsol against r²SCAN": {"on_each_member's_sign": {"agree": 2, "disagree": 0}, "on_each_pair's_order": {"agree": 1, "disagree": 0}, "mean_difference": -18.0, "mean_absolute_difference_as_percent_of_the_mean_size": 2.7, "mean_absolute_difference_in_changes_between_members_as_percent_of_their_mean_size": 3.1}, "RPBE against r²SCAN": {"on_each_member's_sign": {"agree": 2, "disagree": 0}, "on_each_pair's_order": {"agree": 1, "disagree": 0}, "mean_difference": -16.0, "mean_absolute_difference_as_percent_of_the_mean_size": 2.4, "mean_absolute_difference_in_changes_between_members_as_percent_of_their_mean_size": 3.5}}}]}